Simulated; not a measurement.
{"film": "amorphous In–Sc oxide (In:Sc = 5:1)", "defect": "an oxygen vacancy", "series": "Oxygen vacancies in amorphous In–Sc oxide (In:Sc = 5:1), from site to site", "method": "Plane-wave PAW DFT in our DFT code, at the one k-point (¼, ¼, ¼) and at the film's own fixed lattice. r²SCAN found the structures, with the middle of a smooth cutoff at 330 eV in the searches and then at 540 eV. HSE06, DD-PBE0 and HISS are single points at those structures, at 510 eV. DD-PBE0 has 1/ε∞ = 0.246 of exact exchange, by the film's calculated ε∞, and HISS is a double range-separated hybrid. An even number of electrons was relaxed without spin, and then tested for a lower magnetic state in r²SCAN, but in the hybrids only at saddles with a narrow gap. \"HSE06, relaxed\" is no single point, but has each structure converged again in HSE06. At each charge DFT relaxed starting structures about the site, and for a full shell that stayed there a learned potential proposed more. The lowest form at the site was taken, which needn't be the lowest in the cell. Where hops were searched, it then settled, step by step, into any lower minimum that it reaches with its electrons kept, either over less than 0.2 eV or, if that minimum is no hop away, by a way no higher than its lowest hop. Values are for the settled form unless they say otherwise. A vacancy lies at that O site of the perfect film which is left over when all O are matched to those by the least movement, so it can move while trapped electrons stay on some of the same metals. An ionised one often settles at another site, and its main level then includes that move. Annealing, which wasn't done, would let an ionised one find lower sites and the glass close up further about it, and so raise its levels. Where no other start held two electrons, some moved metals or an O by 1 to 3 Å to make room for them, and how fast such a form arises is unknown. A hop moves an O or H by over 1.5 Å to another site, or changes what an H is bonded to. It keeps any trapped electrons at every minimum and saddle on its way, and in r²SCAN has a barrier back of at least 0.15 eV. Its barrier is r²SCAN's highest saddle over the start, with no zero-point energy or correction for images. Where it has several, those within 0.1 eV of that one were tested too, and some lower ones, as where its prefactor is large. Its rate adds the waiting time over any of them that lengthens the wait by a quarter or more in some method. An untested one may still be the slowest. A rate is along that one way, and counts no time in any minimum but the start. A hop's end may fall further. A single hop may be undone, so these aren't the activation energies of diffusion. Climbing-image nudged elastic bands (NEBs) ran towards the likeliest neighbouring minima. A saddle was sought at each hump, and any that converged was relaxed down both sides, until saddles, or NEBs with no hump, joined the two ends, or a few rounds had run. The lowest hops found are given, with each sort of end in turn. Rates are from harmonic transition-state theory with quantum modes and no thermal expansion, times Skodje and Truhlar's tunnelling factor for a parabolic barrier. A prefactor is one saddle's rate divided by exp(−barrier/kT), so it includes the zero-point energy, which the barrier leaves out. Every method's rate has r²SCAN's prefactor, in which any other mode within 15 cm⁻¹ of zero counts as 15. The modes are the whole cell's, at the lower cutoff. Structures and charges are r²SCAN's. A metal counts as bonded to O and to H within 2.65 and 2.45 Å for In and 2.7 and 2.5 Å for Sc. A bond to O is broken or made if it passes that by 0.15 Å on both sides. Coordinates are in Å from the O, the vacant site, the H or the middle of two H.", "film's_making": "The film is modelled by 6 cubic and periodic cells of 150 atoms, with no surface and no hydrogen of their own. They're fully oxidised (In at +3, Sc at +3), so no cation dopes them, and they have no carriers. A learned potential cooled each from a melt, at 30 K/ps from 1,900 to 700 K, at no pressure. Its cations began mixed at random, and cells so small can't show whether they would separate. 2 more of this film's cells were dropped for beginning to crystallise. r²SCAN relaxed the cells to zero pressure, though a cube keeps a shear stress, mostly of 1 to 2 GPa, and aged them: it put a vacancy (neutral, and +2) or a proton at each O, or a hydride beside each metal atom, relaxed, undid that and relaxed again, and kept forms that were over 0.04 eV lower with no O–O or metal–metal bond. A wider search can still find lower ones. A sputtered or ALD film isn't made so, and its structure may differ.", "known_errors": "A random sample of defects was repeated, across some tens of amorphous oxides of In or Sn with various other cations. At the same structures, 55 r²SCAN barriers differed in VASP by 0.04 eV (root mean square; 5% of their mean). Against the RPA at the same structures, 227 barriers differed by 14% of their mean in r²SCAN, 8% in HSE06, 7% in DD-PBE0 and 18% in HISS (root mean squares). On average r²SCAN's were 7% lower, and HISS's 7% higher. The following tests are of the same methods in amorphous In–Ga–Zn oxides, and not in this film. At 34 sites r²SCAN's search was repeated with twice the effort and another seed. Of their 50 lowest barriers, 37 stayed within 0.05 eV. The rest moved by a median of 24%, and three several-fold, mostly as the defect began in another form. At the full cutoff and with opposite finite differences, 12 hops' r²SCAN prefactors moved by 0.08 of a decade (root mean square; 20%), but the harmonic approximation itself wasn't tested. Converged again in cells eight times as large, in r²SCAN at the lower cutoff, 61 barriers moved by 0.10 eV (root mean square; 12% of their mean), and most where the defect rearranges the film widely. Nine more had saddles whose filled level lay over r²SCAN's conduction edge or within 0.3 eV of it, and at least four of those ionised. Even with their electrons kept at the defect, the nine fell by 25% on average (17% in HSE06 at those structures), and two by over 75%. ", "lab_check": "Nothing that this method gives for defects in this film has been checked against measurements. Against six measured amorphous oxides with Sn or Mg, HSE06's gaps were on average 31% too narrow, and HISS's and DD-PBE0's 12 and 15% off (root mean squares). What follows is of the same method in oxides of In, Ga and Zn alone. We found no measured barrier or rate that is known to be this defect's, so these values are unchecked. Models of films' anneals and transistors' drift that were built on like calculations have missed their tests against measurements.", "cell": {"atoms": "In50 Sc10 O90", "side_Å": 12.52, "film's_density_g/cm³": 6.45}, "site": "cell 4, site 125 (In3Sc), an O that was chosen at random, apart from its cell's others", "charges": [{"charge": "+2", "start": {"vacant_O_site_in_the_perfect_film,_which_isn't_the_chosen_one": {"its_metals_(and_how_many_O_each_has)": "In at 2.09 Å (6 O), Sc at 2.14 Å (6 O), In at 2.15 Å (5 O), In at 2.31 Å (6 O)", "Bader_charge_e": -1.3, "electron's_potential_energy_over_the_mean_at_O_eV": 0.13}}, "search": "24 relaxations at neighbouring places, 38 NEBs and 41 saddles", "hops": [{"hop": "the vacancy moves", "saddles_on_the_way": 2, "film's_change": {"furthest_move": "O by 2.35 Å", "move_over_0.5_Å": "5 O", "bonds_broken": "3 In–O and 1 Sc–O", "bonds_made": "6 In–O"}, "saddle": {"its_unstable_mode_moves_most": "O", "moving_O's_metals": "In at 2.13 Å (5 O), In at 2.23 Å (5 O), Sc at 2.24 Å (6 O)", "atoms_within_3.5_Å_of_the_moving_O_xyz": "O 0.00 0.00 0.00; In -0.96 -0.51 1.83; In 1.42 1.70 0.20; Sc 1.21 -1.19 -1.46; O 2.35 0.65 -1.37; O -0.83 -1.75 -2.02; In -2.19 -0.27 -1.88; O -0.22 2.94 0.60; O -1.11 -2.51 1.34; O 1.68 1.39 2.27", "imaginary_wavenumber_cm⁻¹": 61}, "end": {"metals_about_the_emptied_site": "In3Sc"}, "end_over_the_start_eV": {"r²SCAN": 0.42, "HSE06": 0.51, "DD-PBE0": 0.51, "HISS": 0.59, "HSE06, relaxed": 0.48}, "barrier_eV": {"r²SCAN": 0.58, "HSE06": 0.61, "DD-PBE0": 0.61, "HISS": 0.64, "HSE06, relaxed": 0.6}, "barrier's_range_across_methods": {"eV": 0.06, "percent_of_their_mean": 9}, "zero-point_change_eV": -0.01, "rates": {"100 °C": {"prefactor_THz": 7.8, "log10_of_the_rate_per_second": {"r²SCAN": 5.0, "HSE06": 4.7, "DD-PBE0": 4.7, "HISS": 4.3, "HSE06, relaxed": 4.8}, "range_in_decades": 0.8}, "250 °C": {"prefactor_THz": 7.9, "log10_of_the_rate_per_second": {"r²SCAN": 7.3, "HSE06": 7.1, "DD-PBE0": 7.0, "HISS": 6.7, "HSE06, relaxed": 7.1}, "range_in_decades": 0.5}, "400 °C": {"prefactor_THz": 7.9, "log10_of_the_rate_per_second": {"r²SCAN": 8.5, "HSE06": 8.4, "DD-PBE0": 8.3, "HISS": 8.1, "HSE06, relaxed": 8.4}, "range_in_decades": 0.4}}, "notes": ["In HISS there is little or no barrier back, so the end wouldn't last."]}, {"hop": "the vacancy moves", "saddles_on_the_way": 1, "film's_change": {"furthest_move": "O by 2.52 Å", "move_over_0.5_Å": "8 O", "bonds_broken": "6 In–O and 2 Sc–O", "bonds_made": "5 In–O and 2 Sc–O"}, "saddle": {"its_unstable_mode_moves_most": "O", "moving_O's_metals": "In at 2.09 Å (6 O), In at 2.11 Å (5 O), In at 2.25 Å (7 O)", "atoms_within_3.5_Å_of_the_moving_O_xyz": "O 0.00 0.00 0.00; In 1.38 -0.75 1.38; In -0.03 -0.50 -2.05; In -1.15 1.01 1.65; O -1.33 2.50 -0.02; Sc -2.42 -1.48 -0.09; In 0.52 2.57 -1.15; O -0.57 -0.88 2.70; O -2.86 0.42 0.37; O -0.87 1.39 -2.41; O 1.05 1.06 2.57; O -1.75 -1.64 -1.97; O 1.10 -2.78 1.02; O 1.55 -1.80 -2.10; O 2.21 2.53 0.16; O 3.27 -0.76 0.36", "imaginary_wavenumber_cm⁻¹": 107}, "end": {"metals_about_the_emptied_site": "In3"}, "end_over_the_start_eV": {"r²SCAN": -0.02, "HSE06": -0.22, "DD-PBE0": -0.21, "HISS": -0.47, "HSE06, relaxed": -0.24}, "barrier_eV": {"r²SCAN": 0.61, "HSE06": 0.51, "DD-PBE0": 0.51, "HISS": 0.37, "HSE06, relaxed": 0.43}, "barrier's_range_across_methods": {"eV": 0.24, "percent_of_their_mean": 49}, "zero-point_change_eV": 0.01, "rates": {"100 °C": {"prefactor_THz": 8.9, "log10_of_the_rate_per_second": {"r²SCAN": 4.7, "HSE06": 6.1, "DD-PBE0": 6.0, "HISS": 7.9, "HSE06, relaxed": 7.1}, "range_in_decades": 3.2}, "250 °C": {"prefactor_THz": 10.0, "log10_of_the_rate_per_second": {"r²SCAN": 7.1, "HSE06": 8.1, "DD-PBE0": 8.1, "HISS": 9.4, "HSE06, relaxed": 8.8}, "range_in_decades": 2.3}, "400 °C": {"prefactor_THz": 11.0, "log10_of_the_rate_per_second": {"r²SCAN": 8.5, "HSE06": 9.2, "DD-PBE0": 9.2, "HISS": 10.2, "HSE06, relaxed": 9.8}, "range_in_decades": 1.8}}}, {"hop": "the vacancy moves", "saddles_on_the_way": 1, "film's_change": {"furthest_move": "O by 2.47 Å", "move_over_0.5_Å": "6 O", "bonds_broken": "5 In–O and 3 Sc–O", "bonds_made": "6 In–O and 2 Sc–O"}, "saddle": {"its_unstable_mode_moves_most": "O", "moving_O's_metals": "Sc at 1.91 Å (5 O), In at 2.04 Å (5 O), Sc at 2.26 Å (6 O)", "atoms_within_3.5_Å_of_the_moving_O_xyz": "O 0.00 0.00 0.00; Sc -0.50 -1.81 -0.35; In 0.84 1.07 1.52; Sc -0.60 1.57 -1.52; O 0.64 2.45 -0.14; O -2.48 0.84 -0.93; O 0.37 -1.94 -2.15; O 2.88 0.34 -0.55; O -1.52 -2.02 1.58; O -0.99 0.49 2.79; In 1.99 -0.65 -2.16; O 1.14 1.23 -2.58; In -2.66 -0.14 1.63; O -2.28 -2.38 -1.09", "imaginary_wavenumber_cm⁻¹": 79}, "end": {"metals_about_the_emptied_site": "In2Sc"}, "end_over_the_start_eV": {"r²SCAN": -0.63, "HSE06": -0.65, "DD-PBE0": -0.65, "HISS": -0.72, "HSE06, relaxed": -0.68}, "barrier_eV": {"r²SCAN": 0.77, "HSE06": 0.74, "DD-PBE0": 0.74, "HISS": 0.78, "HSE06, relaxed": 0.73}, "barrier's_range_across_methods": {"eV": 0.05, "percent_of_their_mean": 7}, "zero-point_change_eV": 0.0, "rates": {"100 °C": {"prefactor_THz": 26.0, "log10_of_the_rate_per_second": {"r²SCAN": 3.0, "HSE06": 3.4, "DD-PBE0": 3.4, "HISS": 2.9, "HSE06, relaxed": 3.6}, "range_in_decades": 0.7}, "250 °C": {"prefactor_THz": 29.0, "log10_of_the_rate_per_second": {"r²SCAN": 6.0, "HSE06": 6.3, "DD-PBE0": 6.3, "HISS": 5.9, "HSE06, relaxed": 6.4}, "range_in_decades": 0.5}, "400 °C": {"prefactor_THz": 31.0, "log10_of_the_rate_per_second": {"r²SCAN": 7.7, "HSE06": 7.9, "DD-PBE0": 7.9, "HISS": 7.6, "HSE06, relaxed": 8.0}, "range_in_decades": 0.4}}}]}, {"charge": "0", "start": {"vacant_O_site_in_the_perfect_film": {"its_metals_(and_how_many_O_each_has)": "Sc at 2.13 Å (6 O), In at 2.18 Å (6 O), In at 2.22 Å (6 O), In at 2.29 Å (5 O)", "Bader_charge_e": -1.33, "electron's_potential_energy_over_the_mean_at_O_eV": 0.16}, "trapped_electrons": {"of_the_highest_filled_level": "In with 4 O has 21% (and gains 0.67 e), In with 5 O has 13% (and gains 0.40 e)", "closest_of_those_metals": "In–In at 2.92 Å, against 4.29 in the perfect film"}}, "search": "12 relaxations at neighbouring places, 10 NEBs and 16 saddles", "ionising": "It can give electrons to the conduction band. In r²SCAN the lowest such way found has its top 0.06 eV over the start. That is only an upper bound, and has no rate, since the band lies well over its true edge at this k-point.", "hops": "None with a converged saddle and its electrons trapped all the way was found within about 3.5 eV, which doesn't show that there is none.", "notes": ["The search went on past any minimum in which its electrons stayed on the same two metals, or in the same lone pair of a Sn, Sb or Ge, and counted that as its own site."]}], "note_on_the_runs": "A run of rough relaxations has up to four, with the time of all and the steps of the longest.", "run_times": ["rough r²SCAN relaxations of a search, in our DFT code, 12 runs (149 atoms): 282 to 922 s each on 4 vCPUs (AMD EPYC, Intel Xeon).", "rough r²SCAN bands, with their saddles and descents, in our DFT code, 48 runs (149 atoms): 150 to 4,710 s each on 4 vCPUs (AMD EPYC, Intel Xeon).", "r²SCAN saddle search and single point, in our DFT code, 4 runs (149 atoms): 224 to 475 s each on 8 vCPUs (AMD EPYC, Intel Xeon).", "single points in HSE06, DD-PBE0, HISS, with the search for lower states, in our DFT code, 6 runs (149 atoms): 39 to 49 s each on one H100.", "HSE06 saddle search and single point, in our DFT code, 3 runs (149 atoms): 28 to 43 s each on one H100.", "r²SCAN relaxation and single point, in our DFT code, 3 runs (149 atoms): 190 to 423 s each on 8 vCPUs (AMD EPYC).", "HSE06 relaxation and single point, in our DFT code, 3 runs (149 atoms): 24 to 33 s each on one H100.", "the whole cell's rough r²SCAN force constants, by finite differences, in our DFT code, 4 runs (149 atoms): 149 to 180 s each on one H100."]}